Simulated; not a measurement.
{"formula": "La2GeWO8", "space_group": "I-4", "property": "Bader charges", "method": {"name": "r²SCAN, with Bader's analysis of the density", "program": "our DFT code", "known_error": "In our tests on over 100 crystals, our DFT code's and VASP's mean charges of an element differed by 0.01 e in the median, and by about 0.3 e at most, in perchlorates, where our DFT code's match a calculation with all the electrons."}, "notes": ["Sites are numbered by element in the order of the structure's list, and are given only where an element's atoms differ by 0.05 e or more.", "A Bader charge is not an oxidation state: in a salt it's usually smaller, and in an alloy it also counts how the atoms share the space.", "Our own script averages the atoms' charges, and gives any maximum of the density on a bond between two like atoms of a non-metal or metalloid to those atoms.", "The values leave out spin–orbit coupling.", "The remaining notes are on the crystal's structure and ground state.", "In a wide-gap oxide of Ti, V, Nb, Ta, Mo or W, the gap in r²SCAN is typically 0 to 15% below the measured edge of absorption, by our tests."], "structure": {"cell": {"a": 5.301, "c": 11.676}, "sites": [["La", "2a", 0, 0, 0], ["La", "2c", 0, 0.5, 0.25], ["Ge", "2b", 0, 0, 0.5], ["W", "2d", 0, 0.5, 0.75], ["O", "8g", 0.1419, 0.2506, 0.8301], ["O", "8g", 0.153, 0.7652, 0.4156]], "relaxed_in": "r²SCAN", "starting_structure": "a guess, made by putting other elements into another crystal's structure, and relaxing or resizing it with learned potentials"}, "values": {"mean_charges_e": {"La": 2.26, "Ge": 2.43, "W": 3.03, "O": -1.25}, "charges_of_unlike_sites_e": {"O1": -1.16, "O2": -1.34}, "mean_basin_volumes_Å3": {"La": 17.6, "Ge": 7.6, "W": 10.0, "O": 13.9}}, "ground_state": {"method": "r²SCAN", "program": "our DFT code", "energy_above_hull_meV_per_atom": 0, "magnetic_order": "none"}, "run_times": {"this_property": ["Our DFT code, r²SCAN single point with Bader charges (12 atoms, 245 k-points): 17 s on 4 vCPUs (AMD EPYC)."]}}